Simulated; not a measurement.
{"formula": "RuV4S8", "space_group": "P6_3/mmc", "property": "Bader charges", "method": {"name": "r²SCAN, with Bader's analysis of the density", "program": "our DFT code", "known_error": "In our tests on over 100 crystals, our DFT code's and VASP's mean charges of an element differed by 0.01 e in the median, and by about 0.3 e at most, in perchlorates, where our DFT code's match a calculation with all the electrons."}, "notes": ["A Bader charge is not an oxidation state: in a salt it's usually smaller, and in an alloy it also counts how the atoms share the space.", "Our own script averages the atoms' charges, and gives any maximum of the density on a bond between two like atoms of a non-metal or metalloid to those atoms.", "Electrons between the atoms, as in an electride, count as an atom's unless the density has a maximum there.", "The remaining notes are on the crystal's structure and ground state.", "Without a U, r²SCAN can turn an insulating sulfide or selenide with moments into a metal, as r²SCAN did GaV₄S₈ in our tests, though most such metals had no gap in HSE06 either."], "caution": "The crystal's structure or ground state is in some doubt; see the notes after the results.", "values": {"mean_charges_e": {"Ru": 0.73, "V": 1.43, "S": -0.81}, "mean_basin_volumes_Å3": {"Ru": 13.7, "V": 9.1, "S": 19.6}}, "structure": {"cell": {"a": 6.398, "c": 11.674}, "sites": [["Ru", "2a", 0, 0, 0], ["V", "2b", 0, 0, 0.25], ["V", "6h", 0.4918, 0.9836, 0.25], ["S", "4f", "1/3", "2/3", 0.1207], ["S", "12k", 0.1664, 0.3328, 0.6269]], "relaxed_in": "r²SCAN", "starting_structure": "a guess, made by putting other elements into a known structure and scaling its cell"}, "ground_state": {"method": "r²SCAN", "program": "our DFT code", "energy_above_hull_meV_per_atom": 82, "magnetic_order": "ferrimagnetic", "kind_of_order_is_decided_in_this_method": false}, "notes_on_the_results": {"notes": ["The remaining notes are on the crystal's structure and ground state.", "The magnetic order is undecided, since the lowest states are too close to rank with confidence. DFT often gives a metal weak moments that the real one lacks, so this one's may not be real."]}, "run_times": {"this_property": ["Our DFT code, r²SCAN single point with Bader charges (26 atoms, 320 k-points, spin-polarised): 4.3 min on 16 vCPUs (Intel Xeon)."]}}